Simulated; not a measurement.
{"subject": "Diffusion of the Ru vacancy along the coincidence interface of RuAl(110) with Ta-terminated WC-type TaN(0001)", "series": ["Vacancies, alone or with a guest, diffusing along the coincidence interface of RuAl(110) with Ta-terminated WC-type TaN(0001), in which the moving element changes", "Diffusion of the Ru vacancy along interfaces of RuAl (CsCl type), in which the liner or cap changes"], "method": "Plane-wave PAW r²SCAN, at a cutoff of 510 eV, with no spin–orbit coupling, zero-point energy, tunnelling or entropy. The periodic cell has 284 sites and one defect, 10.3 Å from its images. Its size is fixed, as are the atoms at its second interface, 13.0 Å away through the RuAl and 11.0 Å on the other side. The perfect crystal's cell has 128 sites, and meshes that are about as dense. A learned potential proposed the defect's forms and the hops between them, some of several atoms at once, from 4.5 Å into the RuAl, where heights are negative, to 1.0 Å beyond the interface. An optimiser of ours then relaxed on r²SCAN's forces the forms that might be lowest, and the forms and saddles of the lowest routes, aiming at 0.03 eV/Å, on 3 k-points and with a Gaussian smearing of 0.25 eV. Those runs had no spin. Each relaxed hop was traced from end to end, in steps that move no atom by more than about 1 Å, so a short one may have no points but its ends and its top. No frequencies were calculated. Each energy is a single point on 18 k-points, with a search for lower electronic states, extrapolated from a smearing of 0.15 eV. There the program solves a few k-points and interpolates to the rest, and the search's trials take a coarser mesh. The other methods are such single points on r²SCAN's deciding structures, on 18 k-points, scaled to their own volume of RuAl: PBEsol (480 eV, lengths × 0.9975) and RPBE (480 eV, lengths × 1.0131). Lengths, charges and moments are r²SCAN's. A route is a chain of hops that carries the defect on without end, at least partly along the named direction, and its migration barrier is its highest point over that defect's lowest form. Either element could hop into the vacancy, making antisites near it (up to three in the search's starts), so the defect is any such group that lacks one Ru atom, and it travels whole. Routes that need a second vacancy are left out. The clean interface has the crystal's composition, and a strongly bound defect may mean that a real one doesn't. Each migration barrier counts from the lowest state in its own cell, so where the interface binds the mover it can have a higher one than the crystal and still carry more.", "known_errors": "In random cases without a gap, a second search, twice as hard and on another potential, changed the easiest direction's value by 0.03 eV on average (2% of the mean value), and by over 0.1 eV in 4 of 32, and the other direction's by 0.02 eV on average (1% of the mean value), and by over 0.1 eV in 3 of 32. In tests, mostly of metals' grain boundaries, a new search in a cell of about twice the area changed the easiest direction's value by 0.15 eV on average (8% of the mean value), and by over 0.1 eV in 7 of 12, and the other direction's by 0.13 eV on average (6% of the mean value), and by over 0.1 eV in 3 of 11. One ordered boundary or interface at 0 K isn't a real one, which is more disordered and has many routes. ", "lab_check": "This sort missed its lab check, of activation energies along wires' interfaces. Differences between liners or caps were off by 0.39 eV, or 128% of their measured size. Real liners and caps are often amorphous, and ours are crystals.", "clean_interface": {"method": "r²SCAN", "surface_cells_of_wire_and_partner": [6, 10], "angle_between_their_shortest_lattice_vectors_deg": 24.7, "wire_strain_percent": 0, "partner_principal_strains_percent": [1.6, -0.5], "wire_thickness_A": 13.0, "partner_thickness_A": 11.1, "wire_atoms_in_a_full_layer": 24, "wire_atoms_added_at_the_interface": 0, "wires_outer_layers": [{"atoms": 24, "spacing_from_the_partners_first_layer_A": 2.37}], "pairs_across_the_interface": {"Al-N": {"shortest_A": 3.94}, "Al-Ta": {"shortest_A": 2.65, "within_3.49_A": {"pairs_per_nm2": 17.2, "mean_A": 2.93}}, "Ru-N": {"shortest_A": 3.7}, "Ru-Ta": {"shortest_A": 2.45, "within_3.79_A": {"pairs_per_nm2": 31.8, "mean_A": 3.04}}}, "work_of_separation_J_m2": 5.07, "work_of_parting_one_layer_within_the_wire_J_m2": 4.23, "found_by": "learned potentials' searches over translations and the number of the wire's formula units, with the lowest forms relaxed in r²SCAN. The orientation and termination were chosen, and the interface was kept sharp."}, "in_the_perfect_crystal": [{"defect": "the Ru vacancy", "searched": {"PET-MAD": {"starts": 131, "forms": 74, "paths": 24}, "r²SCAN": {"forms": 8, "paths": 1}}, "forms": [{"form": "A", "emptiest_Ru_site_before_it_was_emptied": {"neighbours_A": {"Al": [2.58, 2.58, 2.58, 2.58, 2.58, 2.58, 2.58, 2.58], "Ru": [2.98, 2.98, 2.98, 2.98, 2.98, 2.98]}, "next_atom_beyond_those_A": 4.22, "Voronoi_volume_A3": 13.3}, "nearest_atom_to_that_site_now_A": 2.6, "over_the_lowest_form_eV": {"r²SCAN": 0.0}}, {"form": "B", "antisites": ["Al on Ru, 4.2 Å from the empty site", "Ru on Al, 2.6 Å from the empty site"], "element_of_the_empty_site": "Ru", "emptiest_Ru_site_before_it_was_emptied": {"neighbours_A": {"Al": [2.58, 2.58, 2.58, 2.58, 2.58, 2.58, 2.58, 2.58], "Ru": [2.98, 2.98, 2.98, 2.98, 2.98, 2.98]}, "next_atom_beyond_those_A": 4.22, "Voronoi_volume_A3": 13.3}, "nearest_atom_to_that_site_now_A": 2.35, "over_the_lowest_form_eV": {"r²SCAN": 1.75}}, {"form": "C", "antisites": ["Al on Ru, 3.0 Å from the empty site", "Ru on Al, 4.9 Å from the empty site"], "element_of_the_empty_site": "Ru", "emptiest_Ru_site_before_it_was_emptied": {"neighbours_A": {"Al": [2.58, 2.58, 2.58, 2.58, 2.58, 2.58, 2.58, 2.58], "Ru": [2.98, 2.98, 2.98, 2.98, 2.98, 2.98]}, "next_atom_beyond_those_A": 4.22, "Voronoi_volume_A3": 13.3}, "nearest_atom_to_that_site_now_A": 2.6, "over_the_lowest_form_eV": {"r²SCAN": 1.79}}, {"form": "D", "antisites": ["Al on Ru, 3.0 Å from the empty site", "Ru on Al, 2.6 Å from the empty site"], "element_of_the_empty_site": "Ru", "emptiest_Ru_site_before_it_was_emptied": {"neighbours_A": {"Al": [2.58, 2.58, 2.58, 2.58, 2.58, 2.58, 2.58, 2.58], "Ru": [2.98, 2.98, 2.98, 2.98, 2.98, 2.98]}, "next_atom_beyond_those_A": 4.22, "Voronoi_volume_A3": 13.3}, "nearest_atom_to_that_site_now_A": 2.43, "over_the_lowest_form_eV": {"r²SCAN": 1.82}}, {"form": "E", "antisites": ["Al on Ru, 3.0 Å from the empty site", "Ru on Al, 2.6 Å from the empty site"], "element_of_the_empty_site": "Ru", "emptiest_Ru_site_before_it_was_emptied": {"neighbours_A": {"Al": [2.58, 2.58, 2.58, 2.58, 2.58, 2.58, 2.58, 2.58], "Ru": [2.98, 2.98, 2.98, 2.98, 2.98, 2.98]}, "next_atom_beyond_those_A": 4.22, "Voronoi_volume_A3": 13.3}, "nearest_atom_to_that_site_now_A": 2.35, "over_the_lowest_form_eV": {"r²SCAN": 1.85}}, {"form": "F", "antisites": ["Al on Ru, 5.2 Å from the empty site", "Ru on Al, 4.9 Å from the empty site"], "element_of_the_empty_site": "Ru", "emptiest_Ru_site_before_it_was_emptied": {"neighbours_A": {"Al": [2.58, 2.58, 2.58, 2.58, 2.58, 2.58, 2.58, 2.58], "Ru": [2.98, 2.98, 2.98, 2.98, 2.98, 2.98]}, "next_atom_beyond_those_A": 4.22, "Voronoi_volume_A3": 13.3}, "nearest_atom_to_that_site_now_A": 2.41, "over_the_lowest_form_eV": {"r²SCAN": 1.91}}, {"form": "G", "antisites": ["Al on Ru, 5.2 Å from the empty site", "Ru on Al, 2.6 Å from the empty site"], "element_of_the_empty_site": "Ru", "emptiest_Ru_site_before_it_was_emptied": {"neighbours_A": {"Al": [2.58, 2.58, 2.58, 2.58, 2.58, 2.58, 2.58, 2.58], "Ru": [2.98, 2.98, 2.98, 2.98, 2.98, 2.98]}, "next_atom_beyond_those_A": 4.22, "Voronoi_volume_A3": 13.3}, "nearest_atom_to_that_site_now_A": 2.3, "over_the_lowest_form_eV": {"r²SCAN": 1.95}}, {"form": "H", "antisites": ["Al on Ru, 5.2 Å from the empty site", "Ru on Al, 2.6 Å from the empty site"], "element_of_the_empty_site": "Ru", "emptiest_Ru_site_before_it_was_emptied": {"neighbours_A": {"Al": [2.58, 2.58, 2.58, 2.58, 2.58, 2.58, 2.58, 2.58], "Ru": [2.98, 2.98, 2.98, 2.98, 2.98, 2.98]}, "next_atom_beyond_those_A": 4.22, "Voronoi_volume_A3": 13.3}, "nearest_atom_to_that_site_now_A": 2.32, "over_the_lowest_form_eV": {"r²SCAN": 2.03}}], "main_hops": [{"hop": 1, "between_forms": ["A", "A"], "atoms_that_move_A": [["Ru", 2.97]], "Ru_at_the_top": {"neighbours_A": {"Al": [2.38, 2.38, 2.38, 2.38]}, "next_atom_beyond_those_A": 3.29, "Voronoi_volume_A3": 17.7, "Bader_charge_e": -1.57}, "top_over_its_two_ends_eV": {"r²SCAN": [2.11, 2.11]}, "top_over_the_lowest_form_eV": {"r²SCAN": 2.11}}], "lowest_route_in_any_direction": {"hops_in_a_repeat": 1, "repeat_A": 2.98, "highest_hop": 1, "migration_barrier_eV": {"r²SCAN": 2.11, "PBEsol": 2.19, "RPBE": 1.96}}}], "at_the_interface": [{"defect": "the Ru vacancy", "searched": {"PET-MAD": {"starts": 795, "forms": 262, "paths": 153}, "r²SCAN": {"forms": 8, "paths": 2}}, "forms": [{"form": "A", "emptiest_Ru_site_before_it_was_emptied": {"height_A": -3.38, "neighbours_A": {"Al": [2.42, 2.56, 2.57, 2.58, 2.58, 2.58, 2.59, 2.6], "Ru": [2.87, 2.95, 2.96, 3.03, 3.14, 3.19]}, "next_atom_beyond_those_A": 4.15, "Voronoi_volume_A3": 13.1}, "nearest_atom_to_that_site_now_A": 2.22, "over_the_lowest_form_eV": {"r²SCAN": 0.0}}, {"form": "B", "emptiest_Ru_site_before_it_was_emptied": {"height_A": -1.1, "neighbours_A": {"Ta": [2.45], "Al": [2.55, 2.57, 2.61, 2.63, 2.65, 2.76], "Ru": [2.83, 2.98]}, "next_atom_beyond_those_A": 3.13, "Voronoi_volume_A3": 14.7}, "nearest_atom_to_that_site_now_A": 2.32, "over_the_lowest_form_eV": {"r²SCAN": 0.0}}, {"form": "C", "emptiest_Ru_site_before_it_was_emptied": {"height_A": -3.39, "neighbours_A": {"Al": [2.4, 2.55, 2.57, 2.58, 2.58, 2.59, 2.59, 2.61]}, "next_atom_beyond_those_A": 2.87, "Voronoi_volume_A3": 13.1}, "nearest_atom_to_that_site_now_A": 2.19, "over_the_lowest_form_eV": {"r²SCAN": 0.1}}, {"form": "D", "emptiest_Ru_site_before_it_was_emptied": {"height_A": -3.29, "neighbours_A": {"Al": [2.52, 2.56, 2.58, 2.59, 2.6, 2.61, 2.61, 2.62], "Ru": [2.96, 2.96, 2.98, 2.99, 3.04, 3.11]}, "next_atom_beyond_those_A": 4.18, "Voronoi_volume_A3": 13.4}, "nearest_atom_to_that_site_now_A": 2.5, "over_the_lowest_form_eV": {"r²SCAN": 0.12}}, {"form": "E", "emptiest_Ru_site_before_it_was_emptied": {"height_A": -3.34, "neighbours_A": {"Al": [2.42, 2.53, 2.56, 2.56, 2.59, 2.59, 2.6, 2.61], "Ru": [2.93, 2.96, 3.01, 3.04, 3.12, 3.14]}, "next_atom_beyond_those_A": 4.08, "Voronoi_volume_A3": 13.1}, "nearest_atom_to_that_site_now_A": 2.25, "over_the_lowest_form_eV": {"r²SCAN": 0.23}}, {"form": "F", "emptiest_Ru_site_before_it_was_emptied": {"height_A": -1.08, "neighbours_A": {"Ta": [2.47, 3.04], "Al": [2.56, 2.57, 2.62, 2.62, 2.67, 2.8], "Ru": [2.83, 2.98, 3.14]}, "next_atom_beyond_those_A": 3.33, "Voronoi_volume_A3": 14.8}, "nearest_atom_to_that_site_now_A": 2.37, "over_the_lowest_form_eV": {"r²SCAN": 0.24}}, {"form": "G", "emptiest_Ru_site_before_it_was_emptied": {"height_A": -3.34, "neighbours_A": {"Al": [2.41, 2.5, 2.56, 2.58, 2.58, 2.59, 2.6, 2.61], "Ru": [2.93, 2.96, 2.99, 3.03, 3.14, 3.15]}, "next_atom_beyond_those_A": 4.08, "Voronoi_volume_A3": 13.0}, "nearest_atom_to_that_site_now_A": 2.26, "over_the_lowest_form_eV": {"r²SCAN": 0.31}}], "main_hops": [{"hop": 1, "between_forms": ["A", "C"], "atoms_that_move_A": [["Ru", 2.95], ["Ru", 2.93]], "Ru_at_the_top": {"height_A": -3.35, "neighbours_A": {"Al": [2.43, 2.53, 2.55, 2.55, 2.57, 2.58, 2.62, 2.64]}, "next_atom_beyond_those_A": 2.93, "Voronoi_volume_A3": 13.4, "Bader_charge_e": -2.42}, "top_over_its_two_ends_eV": {"r²SCAN": [2.01, 1.91]}, "top_over_the_lowest_form_eV": {"r²SCAN": 2.01}}, {"hop": 2, "between_forms": ["A", "C"], "atoms_that_move_A": [["Ru", 2.73]], "Ru_at_the_top": {"height_A": -3.3, "neighbours_A": {"Al": [2.37, 2.39, 2.39, 2.41]}, "next_atom_beyond_those_A": 3.07, "Voronoi_volume_A3": 16.8}, "top_over_its_two_ends_eV": {"r²SCAN": [2.04, 1.94]}, "top_over_the_lowest_form_eV": {"r²SCAN": 2.04}}], "lowest_route_along_[001]": {"hops_in_a_repeat": 2, "repeat_A": {"[001]": 2.98, "[1-10]": 4.22}, "highest_hop": 2, "migration_barrier_eV": {"r²SCAN": 2.04, "PBEsol": 2.12, "RPBE": 1.88}}, "lowest_route_along_[1-10]": {"hops_in_a_repeat": 2, "repeat_A": {"[001]": 2.98, "[1-10]": 4.22}, "highest_hop": 2, "migration_barrier_eV": {"r²SCAN": 2.04, "PBEsol": 2.12, "RPBE": 1.88}}}], "result": {"in the perfect crystal": {"migration_barrier_eV": {"r²SCAN": 2.11, "PBEsol": 2.19, "RPBE": 1.96}}, "along [001]": {"migration_barrier_eV": {"r²SCAN": 2.04, "PBEsol": 2.12, "RPBE": 1.88}}, "along [1-10]": {"migration_barrier_eV": {"r²SCAN": 2.04, "PBEsol": 2.12, "RPBE": 1.88}}, "segregation_energy_eV_negative_if_bound": {"r²SCAN": -0.23, "PBEsol": -0.32, "RPBE": -0.23}, "easiest_top_over_the_lowest_state_in_the_perfect_crystal_eV": {"r²SCAN": 1.81, "PBEsol": 1.81, "RPBE": 1.65}, "easiest_direction_less_the_perfect_crystal_eV": {"r²SCAN": -0.07, "PBEsol": -0.07, "RPBE": -0.08}, "agreement": "The methods agree on the sign. In r²SCAN, PBEsol and RPBE the migration barrier is lower along the interface. They span 0.01 eV, or 12% of the largest.", "with_the_segregation_energy_counted": {"about": "That difference plus the segregation energy is the change in the activation energy of the flux that this defect carries, while it's dilute and in equilibrium with the perfect crystal. A strongly bound one soon fills its sites, and then gains less. Another defect may carry more.", "easiest_direction_less_the_perfect_crystal_eV": {"r²SCAN": -0.3, "PBEsol": -0.38, "RPBE": -0.31}, "agreement": "The methods agree on the sign. In r²SCAN, PBEsol and RPBE that flux has a lower activation energy along the interface. They span 0.08 eV, or 21% of the largest."}, "log10_rates": {"about": "The common logarithm of (kT/h) exp(−E/kT), per second, with that migration barrier as E. The prefactor is assumed, and entropies and correlation are left out, so it may be off by a few powers of ten. It's for a defect that is already there.", "at_100_C": {"easiest direction": {"r²SCAN": -14.7, "PBEsol": -15.7, "RPBE": -12.5, "spread": 3.2}, "perfect crystal": {"r²SCAN": -15.6, "PBEsol": -16.7, "RPBE": -13.6, "spread": 3.1}}, "at_400_C": {"easiest direction": {"r²SCAN": -2.1, "PBEsol": -2.7, "RPBE": -0.9, "spread": 1.8}, "perfect crystal": {"r²SCAN": -2.7, "PBEsol": -3.2, "RPBE": -1.5, "spread": 1.7}}}}, "structures": {"of": "the Ru vacancy, at the interface, relaxed in r²SCAN", "cell_A": [[5.9655, 8.4365, 0.0], [-11.931, 8.4365, 0.0], [0.6049, -0.4314, 24.0188]], "interface_at_z_A": 12.01, "symbols": "Al Al Al Al Al Al N N N N N N N N N N Ta Ta Ta Ta Ta Ta Ta Ta Ta Ta Al Al Al Al Al Al N N N N N N N N N N Ta Ta Ta Ta Ta Ta Ta Ta Ta Ta Ru Ru Ru Ru Ru Ru Ru Ru Ru Ru Ru Ru Al Al Al Al Al Al Al Al Al Al Al Al Al Al Al Al Al Al Al Al Al Al Al Al Al Al Al Al Al Al Ta Ta Ta Ta Ta Ta Ta Ta Ta Ta N N N N N N N N N N Ta Ta Ta Ta Ta Ta Ta Ta Ta Ta N N N N N N N N N N Ta Ta Ta Ta Ta Ta Ta Ta Ta Ta Al Al Al Al Al Al Al Al Al Al Al Al Al Al Al Al Al Al Al Al Al Al Al Al Al Al Al Al Al Al Ta Ta Ta Ta Ta Ta Ta Ta Ta Ta N N N N N N N N N N Ta Ta Ta Ta Ta Ta Ta Ta Ta Ta N N N N N N N N N N Ta Ta Ta Ta Ta Ta Ta Ta Ta Ta Ru Ru Ru Ru Ru Ru Ru Ru Ru Ru Ru Ru Ru Ru Ru Ru Ru Ru Ru Ru Ru Ru Ru Ru Ru Ru Ru Ru Ru Ru Ru Ru Ru Ru Ru Ru Ru Ru Ru Ru Ru Ru Ru Ru Ru Ru Ru Ru Ru Ru Ru Ru Ru Ru Ru Ru Ru Ru Ru", "lowest_form_A": [[-7.83, 10.12, 0.5], [-4.74, 5.96, 0.29], [-7.87, 5.76, 0.23], [-1.65, 6.1, 0.28], [1.2, 1.73, 0.28], [-1.74, 1.77, 0.51], [2.99, 4.18, 20.41], [0.58, 5.85, 20.42], [-1.83, 7.57, 20.38], [-7.12, 5.09, 20.33], [-9.5, 6.76, 20.38], [0.29, 2.91, 20.41], [-2.12, 4.57, 20.39], [-4.45, 6.33, 20.36], [-6.8, 8.03, 20.37], [-9.22, 9.69, 20.4], [2.0, 2.8, 21.87], [-0.46, 4.38, 21.86], [-2.8, 6.12, 21.86], [-5.07, 7.92, 21.83], [-7.5, 9.58, 21.88], [-0.7, 1.5, 21.91], [-3.19, 3.16, 21.86], [-5.48, 4.96, 21.84], [-7.74, 6.66, 21.81], [-10.17, 8.26, 21.85], [-4.85, 14.34, 0.5], [-1.76, 10.18, 0.29], [-4.89, 9.98, 0.23], [1.33, 10.32, 0.28], [4.18, 5.95, 0.28], [1.24, 5.99, 0.51], [5.98, 8.4, 20.41], [3.56, 10.07, 20.42], [1.15, 11.79, 20.38], [-4.14, 9.3, 20.33], [-6.51, 10.98, 20.38], [3.27, 7.13, 20.41], [0.86, 8.79, 20.39], [-1.47, 10.55, 20.36], [-3.82, 12.25, 20.37], [-6.24, 13.91, 20.4], [4.99, 7.02, 21.87], [2.52, 8.59, 21.86], [0.18, 10.34, 21.86], [-2.09, 12.14, 21.83], [-4.52, 13.8, 21.88], [2.28, 5.71, 21.91], [-0.21, 7.38, 21.86], [-2.5, 9.18, 21.84], [-4.76, 10.88, 21.81], [-7.19, 12.48, 21.85], [-9.37, 7.98, 0.03], [-2.6, 7.62, 24.01], [-6.54, 7.94, 0.08], [-3.02, 3.96, 0.14], [2.67, 3.87, 0.05], [-0.2, 3.88, 0.05], [-6.39, 12.2, 0.03], [0.38, 11.84, 24.01], [-3.55, 12.16, 0.08], [-0.04, 8.18, 0.14], [5.66, 8.09, 0.05], [2.78, 8.1, 0.05], [-10.75, 8.02, 2.34], [-4.77, 8.03, 2.26], [-7.82, 8.03, 2.36], [-4.74, 3.88, 2.29], [1.21, 3.88, 2.36], [-1.72, 3.86, 2.39], [1.19, 1.74, 4.54], [-7.74, 5.94, 4.44], [-7.75, 10.15, 4.46], [-4.78, 5.94, 4.44], [-1.78, 1.75, 4.52], [-1.79, 5.96, 4.5], [1.2, 3.85, 6.58], [-7.75, 8.04, 6.48], [-10.72, 8.07, 6.54], [-4.79, 8.04, 6.53], [-1.79, 3.85, 6.6], [-4.78, 3.83, 6.55], [-1.76, 1.78, 8.76], [-7.73, 10.22, 8.7], [1.24, 1.79, 8.64], [-7.77, 5.9, 8.68], [-1.81, 5.93, 8.75], [-4.86, 5.92, 8.65], [-1.76, 3.85, 10.75], [-10.54, 8.11, 10.39], [1.31, 4.01, 10.76], [-7.75, 8.05, 10.77], [-4.89, 3.65, 10.79], [-4.87, 8.01, 10.51], [1.94, 2.69, 13.2], [-0.41, 4.42, 13.2], [-2.69, 6.22, 13.2], [-5.11, 7.9, 13.15], [-7.54, 9.57, 13.18], [-0.8, 1.47, 13.2], [-3.09, 3.27, 13.21], [-5.35, 4.97, 13.22], [-7.78, 6.58, 13.19], [-10.25, 8.25, 13.11], [2.97, 4.17, 14.65], [0.56, 5.87, 14.68], [-4.73, 3.39, 14.71], [-7.11, 5.08, 14.65], [-6.55, 10.94, 14.64], [0.27, 2.88, 14.67], [-2.07, 4.63, 14.69], [-4.41, 6.34, 14.65], [-6.83, 8.01, 14.64], [-9.26, 9.66, 14.64], [1.98, 2.78, 16.08], [-0.4, 4.46, 16.1], [-2.76, 6.18, 16.09], [-5.14, 7.88, 16.06], [-7.55, 9.54, 16.07], [-0.7, 1.5, 16.09], [-3.07, 3.22, 16.1], [-5.44, 4.93, 16.09], [-7.84, 6.61, 16.06], [-10.24, 8.27, 16.05], [2.99, 4.18, 17.53], [0.6, 5.87, 17.54], [-1.78, 7.58, 17.53], [-7.14, 5.06, 17.5], [-6.55, 10.96, 17.51], [0.3, 2.91, 17.54], [-2.08, 4.61, 17.54], [-4.46, 6.33, 17.51], [-6.84, 8.02, 17.5], [-9.24, 9.68, 17.52], [1.99, 2.78, 18.97], [-0.4, 4.46, 18.98], [-2.78, 6.16, 18.97], [-5.14, 7.88, 18.94], [-7.53, 9.56, 18.97], [-0.7, 1.5, 18.99], [-3.09, 3.19, 18.98], [-5.45, 4.92, 18.95], [-7.83, 6.62, 18.94], [-10.23, 8.28, 18.96], [-7.78, 12.24, 2.34], [-1.8, 12.24, 2.27], [-4.83, 12.25, 2.37], [-1.76, 8.1, 2.29], [4.19, 8.1, 2.35], [1.26, 8.08, 2.39], [4.17, 5.96, 4.54], [-4.77, 10.15, 4.46], [-4.78, 14.38, 4.46], [-1.79, 10.16, 4.44], [1.2, 5.96, 4.51], [1.2, 10.18, 4.51], [4.17, 8.07, 6.56], [-4.78, 12.26, 6.5], [-7.74, 12.3, 6.56], [-1.79, 12.25, 6.54], [1.19, 8.07, 6.61], [-1.79, 8.04, 6.56], [1.22, 6.0, 8.76], [-4.75, 14.41, 8.67], [4.25, 5.97, 8.66], [-4.8, 10.13, 8.67], [1.18, 10.13, 8.75], [-1.87, 10.14, 8.65], [1.21, 8.08, 10.74], [-7.7, 12.34, 10.54], [4.34, 8.21, 10.77], [-4.78, 12.27, 10.75], [-1.92, 7.87, 10.78], [-1.86, 12.22, 10.52], [4.9, 6.91, 13.21], [2.57, 8.64, 13.2], [0.3, 10.44, 13.21], [-2.12, 12.1, 13.16], [-4.55, 13.78, 13.18], [2.18, 5.68, 13.21], [-0.11, 7.48, 13.21], [-2.37, 9.19, 13.22], [-4.8, 10.81, 13.18], [-7.25, 12.48, 13.16], [5.95, 8.39, 14.64], [3.54, 10.09, 14.68], [-1.75, 7.61, 14.71], [-4.12, 9.3, 14.65], [-3.57, 15.16, 14.63], [3.25, 7.1, 14.68], [0.92, 8.85, 14.69], [-1.43, 10.56, 14.66], [-3.85, 12.23, 14.64], [-6.27, 13.89, 14.65], [4.97, 7.0, 16.08], [2.59, 8.68, 16.1], [0.22, 10.4, 16.09], [-2.16, 12.1, 16.06], [-4.56, 13.76, 16.07], [2.28, 5.72, 16.1], [-0.09, 7.43, 16.1], [-2.46, 9.14, 16.09], [-4.85, 10.83, 16.07], [-7.26, 12.48, 16.06], [5.97, 8.4, 17.53], [3.58, 10.09, 17.54], [1.2, 11.8, 17.53], [-4.16, 9.28, 17.5], [-3.57, 15.18, 17.51], [3.28, 7.13, 17.54], [0.9, 8.83, 17.54], [-1.47, 10.55, 17.52], [-3.85, 12.24, 17.51], [-6.25, 13.9, 17.52], [4.98, 7.0, 18.97], [2.58, 8.68, 18.98], [0.2, 10.38, 18.97], [-2.16, 12.1, 18.94], [-4.55, 13.78, 18.97], [2.28, 5.72, 19.0], [-0.1, 7.41, 18.98], [-2.47, 9.14, 18.95], [-4.85, 10.83, 18.94], [-7.24, 12.5, 18.96], [-9.31, 10.16, 2.39], [-6.28, 5.94, 2.28], [-6.26, 10.12, 2.34], [-3.24, 5.97, 2.32], [-0.25, 1.74, 2.41], [-0.29, 5.99, 2.39], [2.69, 3.84, 4.47], [-6.25, 8.04, 4.4], [-9.26, 8.05, 4.45], [-3.28, 8.05, 4.42], [-0.29, 3.86, 4.48], [-3.27, 3.85, 4.45], [-0.3, 1.74, 6.62], [-6.28, 10.15, 6.58], [-9.21, 10.16, 6.59], [-6.29, 5.93, 6.57], [-0.29, 5.96, 6.62], [-3.29, 5.94, 6.59], [-0.28, 3.88, 8.73], [2.7, 3.87, 8.68], [-6.39, 8.05, 8.64], [-3.31, 3.84, 8.75], [-3.31, 8.01, 8.67], [-0.24, 5.95, 11.04], [-9.15, 10.21, 10.99], [-0.01, 1.82, 10.9], [-6.29, 10.19, 10.97], [-3.56, 5.84, 10.93], [-6.4, 5.87, 10.98], [-6.33, 14.38, 2.39], [-3.3, 10.16, 2.29], [-3.28, 14.34, 2.34], [-0.26, 10.19, 2.32], [2.74, 5.95, 2.42], [2.69, 10.21, 2.39], [5.67, 8.06, 4.45], [-3.28, 12.26, 4.42], [-6.28, 12.27, 4.44], [-0.29, 12.27, 4.41], [2.69, 8.08, 4.48], [-0.29, 8.07, 4.45], [2.68, 5.97, 6.62], [-3.27, 14.38, 6.56], [-6.23, 14.41, 6.59], [-3.29, 10.14, 6.56], [2.69, 10.18, 6.63], [-0.31, 10.15, 6.59], [2.72, 8.09, 8.73], [-6.21, 12.28, 8.64], [5.7, 8.1, 8.65], [-3.34, 12.28, 8.63], [-0.33, 8.05, 8.75], [-0.3, 12.22, 8.67], [2.76, 10.16, 11.04], [-6.13, 14.46, 10.98], [2.94, 6.08, 10.91], [-3.3, 14.4, 10.98], [-0.58, 10.05, 10.93], [-3.41, 10.08, 10.99]], "top_of_the_easiest_route_A": [[-7.83, 10.12, 0.5], [-4.74, 5.96, 0.29], [-7.87, 5.76, 0.23], [-1.65, 6.1, 0.28], [1.2, 1.73, 0.28], [-1.74, 1.77, 0.51], [2.99, 4.18, 20.41], [0.58, 5.85, 20.42], [-1.83, 7.57, 20.38], [-7.12, 5.09, 20.33], [-9.5, 6.76, 20.38], [0.29, 2.91, 20.41], [-2.12, 4.57, 20.39], [-4.45, 6.33, 20.36], [-6.8, 8.03, 20.37], [-9.22, 9.69, 20.4], [2.0, 2.8, 21.87], [-0.46, 4.38, 21.86], [-2.8, 6.12, 21.86], [-5.07, 7.92, 21.83], [-7.5, 9.58, 21.88], [-0.7, 1.5, 21.91], [-3.19, 3.16, 21.86], [-5.48, 4.96, 21.84], [-7.74, 6.66, 21.81], [-10.17, 8.26, 21.85], [-4.85, 14.34, 0.5], [-1.76, 10.18, 0.29], [-4.89, 9.98, 0.23], [1.33, 10.32, 0.28], [4.18, 5.95, 0.28], [1.24, 5.99, 0.51], [5.98, 8.4, 20.41], [3.56, 10.07, 20.42], [1.15, 11.79, 20.38], [-4.14, 9.3, 20.33], [-6.51, 10.98, 20.38], [3.27, 7.13, 20.41], [0.86, 8.79, 20.39], [-1.47, 10.55, 20.36], [-3.82, 12.25, 20.37], [-6.24, 13.91, 20.4], [4.99, 7.02, 21.87], [2.52, 8.59, 21.86], [0.18, 10.34, 21.86], [-2.09, 12.14, 21.83], [-4.52, 13.8, 21.88], [2.28, 5.71, 21.91], [-0.21, 7.38, 21.86], [-2.5, 9.18, 21.84], [-4.76, 10.88, 21.81], [-7.19, 12.48, 21.85], [-9.37, 7.98, 0.03], [-2.6, 7.62, 24.01], [-6.54, 7.94, 0.08], [-3.02, 3.96, 0.14], [2.67, 3.87, 0.05], [-0.2, 3.88, 0.05], [-6.39, 12.2, 0.03], [0.38, 11.84, 24.01], [-3.55, 12.16, 0.08], [-0.04, 8.18, 0.14], [5.66, 8.09, 0.05], [2.78, 8.1, 0.05], [-10.76, 8.02, 2.32], [-4.76, 8.02, 2.25], [-7.82, 8.03, 2.35], [-4.74, 3.88, 2.3], [1.21, 3.88, 2.37], [-1.72, 3.86, 2.39], [1.2, 1.75, 4.55], [-7.74, 5.93, 4.42], [-7.75, 10.15, 4.44], [-4.77, 5.94, 4.45], [-1.77, 1.75, 4.52], [-1.78, 5.96, 4.51], [1.21, 3.85, 6.58], [-7.74, 8.05, 6.3], [-10.67, 8.08, 6.56], [-4.81, 8.04, 6.52], [-1.78, 3.86, 6.61], [-4.77, 3.83, 6.55], [-1.75, 1.79, 8.76], [-7.72, 10.44, 8.71], [1.29, 1.82, 8.64], [-7.75, 5.66, 8.69], [-1.8, 5.91, 8.75], [-4.86, 5.87, 8.62], [-1.76, 3.87, 10.76], [-10.39, 8.13, 10.3], [1.32, 4.02, 10.79], [-7.75, 8.07, 11.08], [-4.86, 3.64, 10.8], [-5.14, 8.0, 10.29], [1.94, 2.7, 13.2], [-0.41, 4.42, 13.21], [-2.7, 6.22, 13.18], [-5.15, 7.9, 13.09], [-7.53, 9.59, 13.25], [-0.8, 1.48, 13.19], [-3.1, 3.27, 13.21], [-5.38, 4.96, 13.21], [-7.79, 6.56, 13.25], [-10.24, 8.25, 13.09], [2.97, 4.18, 14.66], [0.55, 5.87, 14.68], [-4.74, 3.38, 14.71], [-7.11, 5.06, 14.66], [-6.55, 10.95, 14.66], [0.26, 2.88, 14.67], [-2.07, 4.63, 14.68], [-4.43, 6.34, 14.63], [-6.84, 8.01, 14.65], [-9.26, 9.67, 14.65], [1.98, 2.78, 16.09], [-0.4, 4.46, 16.1], [-2.77, 6.18, 16.08], [-5.15, 7.88, 16.05], [-7.55, 9.54, 16.08], [-0.71, 1.5, 16.09], [-3.07, 3.21, 16.1], [-5.44, 4.92, 16.08], [-7.84, 6.61, 16.08], [-10.25, 8.27, 16.05], [2.98, 4.19, 17.53], [0.6, 5.87, 17.54], [-1.78, 7.58, 17.53], [-7.14, 5.06, 17.51], [-6.55, 10.96, 17.52], [0.29, 2.91, 17.54], [-2.09, 4.61, 17.53], [-4.46, 6.33, 17.51], [-6.84, 8.02, 17.51], [-9.24, 9.68, 17.52], [1.99, 2.78, 18.98], [-0.41, 4.46, 18.98], [-2.78, 6.16, 18.96], [-5.14, 7.88, 18.94], [-7.54, 9.56, 18.97], [-0.7, 1.51, 18.99], [-3.09, 3.19, 18.98], [-5.45, 4.92, 18.95], [-7.83, 6.62, 18.94], [-10.23, 8.28, 18.96], [-7.77, 12.24, 2.34], [-1.79, 12.24, 2.28], [-4.83, 12.25, 2.37], [-1.76, 8.1, 2.29], [4.2, 8.1, 2.36], [1.26, 8.08, 2.39], [4.19, 5.96, 4.55], [-4.77, 10.16, 4.46], [-4.76, 14.36, 4.48], [-1.79, 10.16, 4.44], [1.21, 5.96, 4.52], [1.2, 10.18, 4.51], [4.19, 8.08, 6.56], [-4.76, 12.27, 6.5], [-7.73, 12.32, 6.56], [-1.79, 12.22, 6.53], [1.2, 8.07, 6.61], [-1.78, 8.04, 6.54], [1.21, 6.02, 8.76], [-4.68, 14.44, 8.67], [4.27, 6.01, 8.67], [-4.83, 10.12, 8.65], [1.21, 10.11, 8.75], [-1.87, 10.11, 8.65], [1.22, 8.09, 10.75], [-7.68, 12.42, 10.55], [4.38, 8.23, 10.77], [-4.75, 12.28, 10.77], [-1.95, 7.86, 10.78], [-1.87, 12.15, 10.53], [4.91, 6.91, 13.21], [2.57, 8.64, 13.2], [0.29, 10.44, 13.21], [-2.15, 12.08, 13.16], [-4.54, 13.78, 13.18], [2.18, 5.69, 13.21], [-0.11, 7.48, 13.21], [-2.39, 9.18, 13.21], [-4.81, 10.8, 13.18], [-7.26, 12.49, 13.16], [5.95, 8.39, 14.63], [3.54, 10.09, 14.68], [-1.76, 7.6, 14.7], [-4.14, 9.29, 14.64], [-3.57, 15.16, 14.64], [3.24, 7.1, 14.68], [0.91, 8.84, 14.69], [-1.44, 10.55, 14.66], [-3.86, 12.23, 14.65], [-6.27, 13.89, 14.65], [4.96, 7.0, 16.08], [2.58, 8.68, 16.1], [0.22, 10.4, 16.09], [-2.16, 12.09, 16.06], [-4.57, 13.76, 16.07], [2.28, 5.72, 16.1], [-0.09, 7.43, 16.1], [-2.47, 9.14, 16.08], [-4.85, 10.82, 16.07], [-7.26, 12.49, 16.07], [5.97, 8.4, 17.53], [3.58, 10.09, 17.54], [1.2, 11.8, 17.53], [-4.16, 9.28, 17.5], [-3.57, 15.18, 17.51], [3.28, 7.13, 17.54], [0.9, 8.83, 17.54], [-1.48, 10.54, 17.52], [-3.86, 12.23, 17.51], [-6.26, 13.9, 17.52], [4.97, 7.0, 18.98], [2.58, 8.68, 18.98], [0.2, 10.38, 18.96], [-2.16, 12.1, 18.94], [-4.55, 13.78, 18.97], [2.28, 5.72, 19.0], [-0.11, 7.41, 18.98], [-2.47, 9.14, 18.95], [-4.85, 10.83, 18.94], [-7.25, 12.5, 18.97], [-9.31, 10.17, 2.39], [-6.28, 5.93, 2.28], [-6.26, 10.12, 2.33], [-3.24, 5.97, 2.32], [-0.24, 1.74, 2.42], [-0.29, 5.99, 2.39], [2.7, 3.84, 4.47], [-6.22, 8.04, 4.38], [-9.28, 8.05, 4.4], [-3.27, 8.05, 4.41], [-0.29, 3.86, 4.49], [-3.26, 3.85, 4.46], [-0.28, 1.74, 6.64], [-6.3, 10.14, 6.6], [-9.17, 10.16, 6.62], [-6.31, 5.95, 6.58], [-0.28, 5.96, 6.63], [-3.3, 5.96, 6.6], [-0.26, 3.89, 8.74], [2.69, 3.95, 8.69], [-7.77, 8.05, 8.71], [-3.3, 3.83, 8.75], [-3.32, 7.99, 8.65], [-0.24, 5.96, 11.04], [-9.13, 10.26, 10.98], [0.0, 1.81, 10.89], [-6.3, 10.24, 10.99], [-3.61, 5.89, 10.89], [-6.4, 5.82, 10.99], [-6.32, 14.38, 2.4], [-3.3, 10.16, 2.29], [-3.28, 14.34, 2.33], [-0.26, 10.2, 2.33], [2.74, 5.96, 2.42], [2.7, 10.21, 2.39], [5.68, 8.07, 4.46], [-3.27, 12.26, 4.43], [-6.27, 12.26, 4.45], [-0.29, 12.28, 4.43], [2.7, 8.08, 4.48], [-0.28, 8.07, 4.45], [2.69, 5.98, 6.62], [-3.22, 14.4, 6.59], [-6.21, 14.43, 6.6], [-3.3, 10.12, 6.57], [2.7, 10.18, 6.62], [-0.3, 10.15, 6.59], [2.74, 8.1, 8.74], [-6.17, 12.34, 8.65], [5.72, 8.12, 8.65], [-3.35, 12.21, 8.64], [-0.32, 8.05, 8.75], [-0.28, 12.16, 8.69], [2.78, 10.15, 11.04], [-6.09, 14.5, 10.98], [2.96, 6.12, 10.93], [-3.25, 14.4, 10.97], [-0.58, 10.02, 10.93], [-3.47, 10.01, 10.96]]}, "run_times": ["search for forms and paths on the learned potential PET-MAD (283 atoms): 7,044 s on 16 vCPUs (Intel Xeon).", "r²SCAN relaxations of forms, paths and saddles in the DFT code, 8 runs (283 atoms): 1,200 to 3,969 s each on 16 vCPUs (AMD EPYC, Intel Xeon).", "search for forms and paths on the learned potential PET-MAD, 6 runs (127 to 283 atoms): 4 to 650 s each on 8 vCPUs (AMD EPYC).", "r²SCAN single point, with a search for lower electronic states, in the DFT code, 18 runs (127 to 283 atoms): 36 to 117 s each on one H200.", "PBEsol stresses of the perfect crystal, for its lattice, in the DFT code (2 atoms): 5 s on 16 vCPUs (AMD EPYC).", "PBEsol single point, with a search for lower electronic states, in the DFT code, 8 runs (127 to 284 atoms): 19 to 133 s each on one H200.", "RPBE stresses of the perfect crystal, for its lattice, in the DFT code (2 atoms): 5 s on 16 vCPUs (AMD EPYC).", "RPBE single point, with a search for lower electronic states, in the DFT code, 7 runs (127 to 283 atoms): 21 to 55 s each on one H200.", "r²SCAN single point, with a search for lower electronic states, in the DFT code (284 atoms): 98 s on one H100.", "RPBE single point, with a search for lower electronic states, in the DFT code (284 atoms): 51 s on one H100.", "r²SCAN relaxations of forms, paths and saddles in the DFT code, 6 runs (127 atoms): 288 to 810 s each on 8 vCPUs (AMD EPYC, Intel Xeon).", "r²SCAN single point, with a search for lower electronic states, in the DFT code (128 atoms): 307 s on 16 vCPUs (AMD EPYC)."]}